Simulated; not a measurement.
{"formula": "Sr2P2TeO9", "space_group": "P-1", "property": "lattice thermal conductivity", "of": {"temperature_K": 300}, "method": {"name": "the phonons' Boltzmann equation with three-phonon, four-phonon and isotope scattering, and wave-like tunnelling between branches, on forces from r²SCAN", "program": "The DFT code, phono3py 4.13 and FourPhonon 1.3, with our own scripts for the force constants", "known_error": "In our test of r²SCAN near 300 K on 44 crystals that are bonded in three dimensions, it lay typically 13% above single crystals' measured values and 50% above polycrystals', and one in ten was off by a factor of 2."}, "notes": ["The crystal is taken as perfectly ordered, and any mixing of its elements on one kind of site, as in a solid solution, would usually lower the conductivity, and greatly if their masses differ widely.", "The conductivity is a mean over directions, for the perfect lattice as it is at 0 K, whether or not that survives to this temperature.", "The force constants were fitted to the forces in 142 randomly displaced supercells, with Born charges found by perturbation theory with r²SCAN.", "The strongest bonds set the cubic forces' share, which says little of a loosely held atom.", "The carriers' medians are weighted by the heat that each mode carries, and that of the free path needn't be the product of the other two. These medians follow whichever modes still carry the heat, so more scattering can raise them.", "Branches are counted from the lowest at each wavevector.", "The phonons' mesh has 175 wavevectors, and a listed mode's share of the heat is that of all its equivalent wavevectors together. The modes nearest Γ also stand for the longer waves that the mesh misses, so their shares, and those of the lowest frequencies, depend on the mesh. The four-phonon rates are sampled at random, so the lifetime and share of a mode that is scattered mostly that way can be far off.", "Tunnelling between branches is in the conductivity, and is left out of the shares of the heat and of the medians.", "An element's sites are numbered in the order in which the structure lists them.", "Wavevectors q are in the reciprocal axes of the conventional cell.", "The values leave out spin–orbit coupling.", "The remaining notes are on the crystal's structure and ground state.", "The gap in r²SCAN is typically 20 to 30% too narrow, by our tests."], "values": {"conductivity_W_per_m_K": 1.4, "conductivity_by_axis_W_per_m_K": {"a": 1.3, "b": 1.6, "c": 1.4}, "principal_conductivities_W_per_m_K": [1.1, 1.6, 1.7], "isotopically_pure_conductivity_W_per_m_K": 1.4, "conductivity_in_100_nm_grains_W_per_m_K": 1.3, "conductivity_by_axis_within_one_100_nm_grain_W_per_m_K": {"a": 1.1, "b": 1.5, "c": 1.2}, "frequency_below_which_heat_is_carried_in_100_nm_grains_cm-1": {"50%": 50, "90%": 198}, "percent_of_heat_by_the_lowest_three_branches_in_100_nm_grains": 70, "lattice_thermal_diffusivity_mm2_per_s": 0.68, "isochoric_heat_capacity_MJ_per_m3_K": 2.1, "heat_carriers": {"median_free_path_nm": 14, "median_speed_km_per_s": 2.7, "median_lifetime_ps": 4.4, "percent_of_heat_capacity_that_carries_half_the_heat": 0.6}, "frequency_below_which_heat_is_carried_cm-1": {"50%": 44, "90%": 170}, "percent_of_heat_by_frequency_cm-1": {"0 to 50": 56, "50 to 100": 27, "100 to 150": 6, "150 to 200": 3, "200 to 250": 2, "250 to 300": 1, "300 to 350": 1, "over 350": 5}, "percent_of_heat_by_branch": {"1": 26, "2": 28, "3": 21, "4": 2, "5": 2, "6": 1, "7 to 84": 20}, "modes_that_carry_the_most_heat": [{"branch": 2, "at": "q = (1/7, 0, 0)", "equivalent_wavevectors": 2, "frequency_cm-1": 21, "speed_km_per_s": 3.2, "lifetime_ps": 24, "percent_of_heat": 4.2}, {"branch": 3, "at": "q = (0, 0, 1/5)", "equivalent_wavevectors": 2, "frequency_cm-1": 37, "speed_km_per_s": 4.6, "lifetime_ps": 8.6, "percent_of_heat": 3.5}, {"branch": 1, "at": "q = (1/7, 0, 0)", "equivalent_wavevectors": 2, "frequency_cm-1": 14, "speed_km_per_s": 3.2, "lifetime_ps": 18, "percent_of_heat": 3.4}, {"branch": 1, "at": "q = (0, 0, 1/5)", "equivalent_wavevectors": 2, "frequency_cm-1": 21, "speed_km_per_s": 2.8, "lifetime_ps": 21, "percent_of_heat": 3.3}, {"branch": 3, "at": "q = (1/7, 0, 0)", "equivalent_wavevectors": 2, "frequency_cm-1": 35, "speed_km_per_s": 4.5, "lifetime_ps": 8.5, "percent_of_heat": 3.1}, {"branch": 2, "at": "q = (0, 0, 1/5)", "equivalent_wavevectors": 2, "frequency_cm-1": 22, "speed_km_per_s": 3.1, "lifetime_ps": 14, "percent_of_heat": 2.7}, {"branch": 3, "at": "q = (0, 1/5, 0)", "equivalent_wavevectors": 2, "frequency_cm-1": 51, "speed_km_per_s": 4.7, "lifetime_ps": 5.0, "percent_of_heat": 2.5}, {"branch": 1, "at": "q = (1/7, 1/5, 0)", "equivalent_wavevectors": 2, "frequency_cm-1": 31, "speed_km_per_s": 3.1, "lifetime_ps": 9.9, "percent_of_heat": 2.0}], "heat_capacity_weighted_anharmonic_linewidth_percent_of_frequency": 3.5, "cubic_forces_at_classical_thermal_displacements_percent_of_harmonic": 13, "four_phonon_percent_of_heat_carrying_phonons_scattering": 16, "tunnelling_percent_of_conductivity": 25}, "structure": {"cell": {"a": 6.703, "b": 7.269, "c": 8.617, "alpha": 77.71, "beta": 78.83, "gamma": 72.8}, "sites": [["Sr", "2i", 0.1, 0.3766, 0.2433], ["Sr", "2i", 0.3723, 0.8016, 0.4228], ["P", "2i", 0.1327, 0.1309, 0.6383], ["P", "2i", 0.3757, 0.518, 0.8161], ["Te", "2i", 0.344, 0.8959, 0.9576], ["O", "2i", 0.0554, 0.6906, 0.356], ["O", "2i", 0.0667, 0.9406, 0.6711], ["O", "2i", 0.1871, 0.54, 0.9447], ["O", "2i", 0.2816, 0.149, 0.4785], ["O", "2i", 0.2793, 0.1216, 0.7678], ["O", "2i", 0.3243, 0.5267, 0.6496], ["O", "2i", 0.3692, 0.0807, 0.1028], ["O", "2i", 0.4502, 0.6754, 0.15], ["O", "2i", 0.4842, 0.686, 0.8078]], "relaxed_in": "r²SCAN", "starting_structure": "a guess, made by putting other elements into another crystal's structure, and relaxing or resizing it with learned potentials"}, "ground_state": {"method": "r²SCAN", "program": "dft", "energy_above_hull_meV_per_atom": 0, "magnetic_order": "none"}, "notes_on_the_results": {"notes": ["The direction of the lowest principal value lies 33° from the normal to b and c.", "The conductivity would be 16% higher without four-phonon scattering, and unchanged in the relaxation-time approximation.", "Our own correction for the longest sound waves, which phono3py's mesh samples poorly, gives 14% of the conductivity.", "The grains' walls are taken to scatter every phonon. The conductivity in grains includes 0.36 W/(m K) of tunnelling, which was calculated again with the walls' scattering added to the modes' widths. The values by axis within one grain include tunnelling.", "Tunnelling isn't calculated again for the mean values without four-phonon scattering and with one isotope of each element, but is held at 0.36 W/(m K).", "By the fitted force constants, the lowest optical mode at Γ is 67 cm⁻¹, with 44% of its kinetic energy on Sr (28% on Sr2 and 16% on Sr1), 43% on O (19% on O1) and 10% on Te; and the lowest mode of the waves that double the cell, at q = (0, 1/2, 0), is 26 cm⁻¹, with 46% of its kinetic energy on Sr (24% on Sr1 and 22% on Sr2), 31% on O, 12% on P and 11% on Te. Under 40 cm⁻¹ the fit can be off by tens of cm⁻¹, and can hide a weak instability. A mode can be low because its atoms are heavy, so these shares needn't show which atom is held most loosely.", "A separate calculation of its harmonic spectrum, by frozen waves, found no imaginary mode at its own wavevectors."]}, "run_times": {"this_property": ["Drawing of randomly displaced supercells: 5 s on 4 vCPUs (AMD EPYC).", "r²SCAN single point, 140 runs: from 8 s (112 atoms, 2 k-points) to 54 s (140 atoms, 4 k-points) on 16 vCPUs, summing to 50 min.", "r²SCAN single point, 6 runs (84 atoms, 2 k-points): 23 to 43 s each on 4 vCPUs (Intel Xeon), summing to 3.5 min.", "r²SCAN DFPT permittivity and Born charges with their ground state (28 atoms, 32 k-points, further k-points of its own for the field's response): 48 s on 16 vCPUs (Intel Xeon).", "phono3py and FourPhonon, phonon Boltzmann transport with three-phonon scattering and randomly sampled four-phonon processes, after a fit of force constants to given forces (28 atoms, 175 three-phonon q-points): 20 min on 32 vCPUs (AMD EPYC).", "Together these used 24 vCPU-hours."]}}